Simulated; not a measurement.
{"series": "added HX (3.7 per nm², or 1 for each (1×1) cell of the unreconstructed face), on hydroxylated monoclinic ZrO₂(001), with 7.5 bridging OH per nm²", "what_changes": "the halogen X", "about": "These values are gathered from the members' own records, and the series may have further members that aren't given here. A pair of members is compared in the methods that have both. The methods disagree on it if two put it in opposite orders, each by more than any stated margin, and it's otherwise too close to tell if one is within that margin. Signs are counted likewise. A percentage is null where the mean size is within the margin. Agreement between methods doesn't show that they're right.", "quantities": [{"quantity": "the mean energy of HX(g) → HX(surface, split or whole), in eV", "methods_and_checks": ["r²SCAN+rVV10, on the lowest structures that a search on learned potentials and DFT's relaxations found. A mean or a change counts from the starting surface. RPBE, rev-vdW-DF2 and HSE06 are single points on the r²SCAN+rVV10 structures and lattice, and of those only rev-vdW-DF2 has dispersion. The cell keeps the untreated lattice, so a modified layer can be strained. Energies have no zero-point, thermal or spin–orbit terms, and none is a barrier. These values haven't been checked against measurements."], "members": [{"member": "F", "note": "The added atoms lie on the surface, and break none of its back bonds. Still whole: 0 of the 4 HF.", "r²SCAN+rVV10": -1.55, "RPBE": -0.8, "rev-vdW-DF2": -1.32, "HSE06": -1.26}, {"member": "Cl", "note": "The added atoms lie on the surface, and break none of its back bonds. Still whole: 0 of the 4 HCl.", "r²SCAN+rVV10": -1.51, "RPBE": -0.61, "rev-vdW-DF2": -1.27, "HSE06": -1.18}], "agreement": {"margin": 0.03, "all methods": {"on_each_member's_sign": {"agree": 2, "disagree": 0}, "on_each_pair's_order": {"agree": 1, "disagree": 0}}, "RPBE against r²SCAN+rVV10": {"on_each_member's_sign": {"agree": 2, "disagree": 0}, "on_each_pair's_order": {"agree": 1, "disagree": 0}, "mean_difference": 0.825, "mean_absolute_difference_as_percent_of_the_mean_size": 53.9, "mean_absolute_difference_in_changes_between_members_as_percent_of_their_mean_size": 375.0}, "rev-vdW-DF2 against r²SCAN+rVV10": {"on_each_member's_sign": {"agree": 2, "disagree": 0}, "on_each_pair's_order": {"agree": 1, "disagree": 0}, "mean_difference": 0.235, "mean_absolute_difference_as_percent_of_the_mean_size": 15.4, "mean_absolute_difference_in_changes_between_members_as_percent_of_their_mean_size": 25.0}, "HSE06 against r²SCAN+rVV10": {"on_each_member's_sign": {"agree": 2, "disagree": 0}, "on_each_pair's_order": {"agree": 1, "disagree": 0}, "mean_difference": 0.31, "mean_absolute_difference_as_percent_of_the_mean_size": 20.3, "mean_absolute_difference_in_changes_between_members_as_percent_of_their_mean_size": 100.0}}}, {"quantity": "the rise of the vacuum level over the slab's inside, in eV", "methods_and_checks": ["r²SCAN+rVV10, on the lowest structures that a search on learned potentials and DFT's relaxations found. A mean or a change counts from the starting surface. RPBE, rev-vdW-DF2 and HSE06 are single points on the r²SCAN+rVV10 structures and lattice, and of those only rev-vdW-DF2 has dispersion. The cell keeps the untreated lattice, so a modified layer can be strained. Energies have no zero-point, thermal or spin–orbit terms, and none is a barrier. These values haven't been checked against measurements."], "members": [{"member": "F", "r²SCAN+rVV10": 0.3, "RPBE": 0.32, "rev-vdW-DF2": 0.27, "HSE06": 0.33}, {"member": "Cl", "r²SCAN+rVV10": 1.3, "RPBE": 1.32, "rev-vdW-DF2": 1.22, "HSE06": 1.31}], "agreement": {"margin": 0.03, "all methods": {"on_each_member's_sign": {"agree": 2, "disagree": 0}, "on_each_pair's_order": {"agree": 1, "disagree": 0}}, "RPBE against r²SCAN+rVV10": {"on_each_member's_sign": {"agree": 2, "disagree": 0}, "on_each_pair's_order": {"agree": 1, "disagree": 0}, "mean_difference": 0.02, "mean_absolute_difference_as_percent_of_the_mean_size": 2.5, "mean_absolute_difference_in_changes_between_members_as_percent_of_their_mean_size": 0.0}, "rev-vdW-DF2 against r²SCAN+rVV10": {"on_each_member's_sign": {"agree": 2, "disagree": 0}, "on_each_pair's_order": {"agree": 1, "disagree": 0}, "mean_difference": -0.055, "mean_absolute_difference_as_percent_of_the_mean_size": 6.9, "mean_absolute_difference_in_changes_between_members_as_percent_of_their_mean_size": 5.0}, "HSE06 against r²SCAN+rVV10": {"on_each_member's_sign": {"agree": 2, "disagree": 0}, "on_each_pair's_order": {"agree": 1, "disagree": 0}, "mean_difference": 0.02, "mean_absolute_difference_as_percent_of_the_mean_size": 2.5, "mean_absolute_difference_in_changes_between_members_as_percent_of_their_mean_size": 2.0}}}, {"quantity": "the energy to take off H₂O(g), in eV", "methods_and_checks": ["r²SCAN+rVV10. Each value is one local removal from the lowest structure that a search found, with ligands from within 5 Å. What stays behind was only relaxed, so a value is an upper bound, and can jump by several eV between members with the atom that was within reach and how well its hole heals. All the methods share those structures, so their agreement doesn't make such a jump a trend in etching. None has been checked against a measurement. RPBE, rev-vdW-DF2 and HSE06 are single points on the r²SCAN+rVV10 structures and lattice, and of those only rev-vdW-DF2 has dispersion. The cell keeps the untreated lattice, so a modified layer can be strained. Energies have no zero-point, thermal or spin–orbit terms, and none is a barrier."], "members": [{"member": "F", "note": "Bonds cut: 2 Zr–O and 1 O–H. It had 1 of its 2 ligands, and took 1 from other atoms.", "r²SCAN+rVV10": 1.32, "RPBE": 0.45, "rev-vdW-DF2": 1.08, "HSE06": 1.02}, {"member": "Cl", "note": "Bonds cut: 1 O–H and 2 Zr–O. It had 1 of its 2 ligands, and took 1 from other atoms.", "r²SCAN+rVV10": 1.62, "RPBE": 0.36, "rev-vdW-DF2": 1.3, "HSE06": 1.18}], "agreement": {"margin": 0.03, "all methods": {"on_each_member's_sign": {"agree": 2, "disagree": 0}, "on_each_pair's_order": {"agree": 0, "disagree": 1}}, "RPBE against r²SCAN+rVV10": {"on_each_member's_sign": {"agree": 2, "disagree": 0}, "on_each_pair's_order": {"agree": 0, "disagree": 1}, "mean_difference": -1.07, "mean_absolute_difference_as_percent_of_the_mean_size": 72.4, "mean_absolute_difference_in_changes_between_members_as_percent_of_their_mean_size": 130.0}, "rev-vdW-DF2 against r²SCAN+rVV10": {"on_each_member's_sign": {"agree": 2, "disagree": 0}, "on_each_pair's_order": {"agree": 1, "disagree": 0}, "mean_difference": -0.28, "mean_absolute_difference_as_percent_of_the_mean_size": 19.0, "mean_absolute_difference_in_changes_between_members_as_percent_of_their_mean_size": 26.7}, "HSE06 against r²SCAN+rVV10": {"on_each_member's_sign": {"agree": 2, "disagree": 0}, "on_each_pair's_order": {"agree": 1, "disagree": 0}, "mean_difference": -0.37, "mean_absolute_difference_as_percent_of_the_mean_size": 25.2, "mean_absolute_difference_in_changes_between_members_as_percent_of_their_mean_size": 46.7}}}]}